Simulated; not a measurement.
{"formula": "Ga2O(PO4)", "space_group": "P-1", "property": "Bader charges", "method": {"name": "r²SCAN, with Bader's analysis of the density", "program": "our DFT code", "known_error": "In our tests on over 100 crystals, our DFT code's and VASP's mean charges of an element differed by 0.01 e in the median, and by about 0.3 e at most, in perchlorates, where our DFT code's match a calculation with all the electrons."}, "notes": ["Sites are numbered by element in the order of the structure's list, and are given only where an element's atoms differ by 0.05 e or more.", "A Bader charge is not an oxidation state: in a salt it's usually smaller, and in an alloy it also counts how the atoms share the space.", "Our own script averages the atoms' charges, and gives any maximum of the density on a bond between two like atoms of a non-metal or metalloid to those atoms.", "The remaining notes are on the crystal's structure and ground state.", "The gap in r²SCAN is typically 20 to 30% too narrow, by our tests."], "structure": {"cell": {"a": 4.699, "b": 6.376, "c": 6.627, "alpha": 110.16, "beta": 105.3, "gamma": 101.5}, "sites": [["Ga", "2i", 0.0584, 0.3175, 0.4823], ["Ga", "2i", 0.3523, 0.8696, 0.2526], ["P", "2i", 0.3384, 0.317, 0.1115], ["O", "2i", 0.0765, 0.3031, 0.9129], ["O", "2i", 0.217, 0.1749, 0.2402], ["O", "2i", 0.2519, 0.9234, 0.5308], ["O", "2i", 0.4173, 0.7772, 0.9646], ["O", "2i", 0.4968, 0.582, 0.2894]], "relaxed_in": "r²SCAN", "starting_structure": "a guess, made by putting other elements into another crystal's structure, and relaxing or resizing it with learned potentials"}, "values": {"mean_charges_e": {"Ga": 1.73, "P": 3.88, "O": -1.47}, "charges_of_unlike_sites_e": {"Ga1": 1.39, "Ga2": 2.08, "O1": -1.52, "O2": -1.5, "O3": -1.3, "O4": -1.52, "O5": -1.51}, "mean_basin_volumes_Å3": {"Ga": 9.6, "P": 2.7, "O": 12.6}}, "ground_state": {"method": "r²SCAN", "program": "our DFT code", "energy_above_hull_meV_per_atom": 62, "magnetic_order": "none"}, "run_times": {"this_property": ["Our DFT code, r²SCAN single point with Bader charges (16 atoms, 240 k-points): 20 s on 16 vCPUs (AMD EPYC)."]}}